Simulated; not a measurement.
{"formula": "Sr2BN2H", "space_group": "Pnma", "property": "effective masses", "method": {"name": "r²SCAN without spin–orbit coupling or phonons, as the bare bands' conductivity masses, averaged over each edge's carriers at 300 K", "program": "The DFT code and BoltzTraP2 26.3.1", "known_error": "In our tests against HSE06 with spin–orbit coupling, r²SCAN's mean masses were 8% off for the electrons of 12 semiconductors and 13% off for the holes of nine, which were mostly too light."}, "notes": ["A carrier's mass is the harmonic mean over directions.", "The distance to the next band is the least at one k-point, among the states within 0.1 eV of the edge.", "Coordinates of k are in the reciprocal axes of the conventional cell.", "The remaining notes are on the crystal's structure and ground state.", "The gap in r²SCAN is typically 20 to 30% too narrow, by our tests."], "structure": {"cell": {"a": 9.897, "b": 3.913, "c": 10.193}, "sites": [["Sr", "4c", 0.0275, 0.25, 0.1609], ["Sr", "4c", 0.1784, 0.25, 0.5176], ["B", "4c", 0.2272, 0.25, 0.8262], ["N", "4c", 0.1458, 0.25, 0.9323], ["N", "4c", 0.3165, 0.25, 0.7287], ["H", "4c", 0.4535, 0.25, 0.0999]], "relaxed_in": "r²SCAN", "starting_structure": "a guess, made by putting other elements into another crystal's structure, and relaxing or resizing it with learned potentials"}, "values": {"electron_mass_mₑ": 1.3, "electron_masses_by_direction_mₑ": {"along a": 1.0, "along b": 1.5, "along c": 1.6}, "electron_density_of_states_mass_mₑ": 2.8, "effective_density_of_conduction_states_at_300_K_per_cm3": 1.2e+20, "conduction_bottom_at": "zone-boundary point k = (0, 0.5, 0.5)", "distance_to_the_next_conduction_band_eV": 0.0, "hole_mass_mₑ": 1.5, "hole_masses_by_direction_mₑ": {"along b": 1.1, "along a": 1.4, "along c": 2.7}, "hole_density_of_states_mass_mₑ": 1.4, "effective_density_of_valence_states_at_300_K_per_cm3": 4.3e+19, "valence_top_at": "Γ", "distance_to_the_next_valence_band_eV": 0.06}, "ground_state": {"method": "r²SCAN", "program": "dft", "energy_above_hull_meV_per_atom": 0, "magnetic_order": "none"}, "notes_on_the_results": {"notes": ["Two bands meet at the conduction bottom, to within 5 meV."]}, "run_times": {"this_property": ["r²SCAN single point with band energies, 6 runs (24 atoms, 24 k-points): from 7 s (bands at 32 k-points) to 21 s (bands at 320 k-points) on 16 vCPUs (AMD EPYC), summing to 87 s.", "BoltzTraP2, band interpolation and Boltzmann transport (24 atoms, 10 bands, 490 irreducible k-points): 12 s on 4 vCPUs (AMD EPYC).", "Together these used 24 vCPU-minutes."]}}